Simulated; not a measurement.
{"material": "I4/mcm CuAl₂(101) on I-42m Cu₂HgGeS₄(110)", "family": "metals on semiconductors and insulators", "design": {"substrate": "Cu2HgGeS4", "film": "CuAl2", "fit": 1}, "method": "One abrupt interface between two stoichiometric slabs in vacuum, at 0 K, with the film strained to the substrate. Each crystal was relaxed beforehand in r²SCAN+rVV10 in VASP. The learned potential PET-MAD ranked its faces and endings, and with D3 chose the arrangement, and but for a ferromagnet set the film's thinning and inner displacements and each slab's far face, which DFT holds as they are. r²SCAN+rVV10 in our DFT code (PAW, 480 eV, dipole correction) relaxed up to 6 Å on each side of the interface, and the same atoms of each slab alone, for up to three pairs of endings. The values are those of the pair with the highest work of separation less what its two cuts cost in the potential. Band edges are those of the unstrained bulk crystals in HSE06, plus any spin–orbit shift from r²SCAN in VASP, lined up by the atoms' potentials in each slab's middle, and followed to the interface along any field there.", "check_against_measurements": {"summary": "The barriers were compared with published measurements on 249 pairs, whatever face was measured and with a pair's two barriers related by its measured gap, and were 0.45 eV off for electrons and 0.53 for holes (root mean square), with the largest misses on wide gaps. Their differences between two substrates under one metal beat predicting none, though for electrons only narrowly without the gaps of over 5 eV, but those between two metals on one substrate didn't: they were 0.44 eV off against 0.38, though 70% of those measured at 0.2 eV or more had the right sign. The works were compared with those of 62 pairs, mostly from liquid drops on ceramics or glass and then raised by 28% (the median by which the solid metals' calculated surface energies exceed their liquids' measured surface tensions), and were 0.76 J/m² too high on average, most of all on nitrides, SiC and diamond, and their differences were worse than predicting none (1.04 against 0.54 J/m²). The dipole is unchecked. Where two metals' barriers were calculated to differ by 0.65 eV or more, the measured difference was typically a third of that, so a ranking of metals is the calculation's, and may not hold in real contacts. The 25 electron barriers that were calculated at 0.6 eV or less, with 1.5 eV or more for holes, were 0.5 eV too low on average. About a fifth of the library was added after this comparison: most of its magnets, ordered alloys and semimetals, every crystal of over 24 atoms, and those with Pr, Nd or a noble gas. Eleven electron barriers with those metals, seven of them Cr's, were then 0.77 eV off, or 0.43 without Cr on BN, which was 2.2 eV too low. Three more were stopped unfinished.", "properties": {"electron barrier": {"bar": "missed, with an error in a change of substrate of 0.63 eV, against a bar of 0.40 and 1.31 for predicting no change", "least_change_taken_as_resolved": "0.65 eV"}, "hole barrier": {"bar": "missed, with an error in a change of substrate of 0.80 eV, against a bar of 0.40 and 1.71 for predicting no change", "least_change_taken_as_resolved": "0.8 eV"}}, "failed": {"a barrier's change between two metals on one substrate": "an error of 0.44 eV, against a bar of 0.40 and 0.38 for predicting no change", "work of separation": "an error in a change of 1.04 J/m², against a bar of 0.45 and 0.54 for predicting no change"}}, "warnings": ["Spin–orbit coupling may close or invert Cu₂HgGeS₄'s gap, which these edges don't allow for, so they may be out by a few tenths of an eV.", "Nothing tests whether the two crystals would react, or whether this interface could be grown. Other faces, endings or oxygen contents can give very different values."], "caution": "Some of these results are doubtful; see the notes after them.", "substrate": {"formula": "Cu2HgGeS4", "space_group": "I-42m", "lattice_lengths_A": [5.491, 5.491, 10.44], "face": "(110)", "cells_in_the_ending": 1, "outer_planes_before_relaxing": "CuS, HgGeS₂ at 1.9 Å", "hse06_gap_eV": 1.08, "spin_orbit_coupling_included": true, "bare_ionisation_energy_eV": 6.08, "bare_electron_affinity_eV": 5.0}, "film": {"formula": "CuAl2", "space_group": "I4/mcm", "lattice_lengths_A": [5.99, 5.99, 4.791], "face": "(101)", "cells_in_the_ending": 1, "outer_planes_before_relaxing": "Al, Cu at 0.3 Å, Al at 0.7 Å, Al at 1.9 Å", "bare_work_function_eV": 4.59}, "fit": "5 cells of CuAl₂(101) on 3 of Cu₂HgGeS₄(110), with [10-1] along [1-10], in 121.6 Å² and 249 atoms; the film is strained by +4.6% and +1.2% in the plane and −2.5% along its normal", "values": {"electron_barrier_eV": 0.32, "hole_barrier_eV": 0.76, "work_of_separation_J_per_m2": 1.5, "shortest_distance_across_A": 2.24, "interface_dipole_eV": -0.73}, "standard_errors": {}, "definitions": {"electron_barrier_eV": "The substrate's conduction edge less the Fermi level.", "hole_barrier_eV": "The Fermi level less the substrate's valence edge.", "work_of_separation_J_per_m2": "The energy to part the interface into two relaxed slabs, with the film still strained.", "shortest_distance_across_A": "The shortest distance between an atom of the substrate and one of the film.", "interface_dipole_eV": "How far joining raises the film's levels against the substrate's, from where a common vacuum level puts them."}, "search": ["the learned potential PET-MAD, with D3's dispersion, relaxed 32 placings, and has a work of separation of 1.59 J/m² for this one", "Cu₂HgGeS₄ ends, before relaxing and in one cell of its face, in CuS, HgGeS₂ at 1.9 Å", "CuAl₂ ends, before relaxing and in one cell of its face, in Al, Cu at 0.3 Å, Al at 0.7 Å, Al at 1.9 Å"], "other_endings": [], "bonding": "shortest distance across 2.24 Å (Cu–S, the film's atom first); contacts within 1.17 times their covalent radii and 0.7 Å of both atoms' shortest: Cu–S 1.6 per nm² at 2.24–2.31 Å, Al–S 5.8 per nm² at 2.36–2.60 Å, Al–Cu 7.4 per nm² at 2.38–2.77 Å, Cu–Cu 3.3 per nm² at 2.39–2.77 Å, Cu–Hg 1.6 per nm² at 2.52–2.92 Å, Al–Hg 2.5 per nm² at 2.61–2.85 Å", "structure": {"cell_A": [[4.635, 6.231, 0.0], [-14.882, 6.231, 0.0], [0.0, 0.0, 50.4]], "symbols": "Cu S Hg Ge S S S Cu Cu S Hg Ge S S S Cu Cu S Hg Ge S S S Cu Cu S Hg Ge S S S Cu Cu S Hg Ge S S S Cu Cu S Hg Ge S S S Cu Cu S Hg Ge S S S Cu Cu S Hg Ge S S S Cu Cu S Hg Ge S S S Cu Cu S Hg Ge S S S Cu Cu S Hg Ge S S S Cu Cu S Hg Ge S S S Cu Cu S Hg Ge S S S Cu Cu S Hg Ge S S S Cu Cu S Hg Ge S S S Cu Cu S Hg Ge S S S Cu Cu S Hg Ge S S S Cu Cu S Hg Ge S S S Cu Al Cu Al Al Cu Al Al Cu Al Al Cu Al Al Cu Al Al Cu Al Al Cu Al Al Cu Al Al Cu Al Al Cu Al Al Cu Al Al Cu Al Al Cu Al Al Cu Al Al Cu Al Al Cu Al Al Cu Al Al Cu Al Al Cu Al Al Cu Al Al Cu Al Al Cu Al Al Cu Al Al Cu Al Al Cu Al Al Cu Al Al Cu Al Al Cu Al Al Cu Al Al Cu Al Al Cu Al Al Cu Al Al Cu Al Al Cu Al Al Cu Al", "substrate_atoms": 144, "positions_from_the_learned_potential_A": [[-4.66, 6.71, 8.21], [-2.72, 6.94, 7.42], [-5.64, 9.33, 9.82], [-8.43, 6.24, 9.3], [-6.25, 6.87, 9.6], [-8.1, 4.01, 9.3], [-2.96, 7.06, 11.17], [-9.38, 9.37, 11.33], [-11.56, 6.19, 11.45], [-7.22, 10.18, 11.59], [-8.38, 6.23, 13.34], [-6.06, 9.35, 13.34], [-8.52, 3.67, 13.34], [-5.97, 7.1, 13.34], [-7.19, 10.19, 15.08], [-5.12, 6.23, 15.28], [-9.31, 9.35, 15.28], [-3.01, 7.08, 15.47], [-6.06, 9.35, 17.22], [-8.38, 6.23, 17.22], [-6.2, 6.79, 17.22], [-8.28, 3.98, 17.22], [-3.01, 7.08, 18.97], [-9.31, 9.35, 19.16], [-5.12, 6.23, 19.16], [-7.19, 10.19, 19.35], [-8.38, 6.23, 21.1], [-6.06, 9.35, 21.1], [-8.52, 3.67, 21.1], [-5.97, 7.1, 21.1], [-7.19, 10.19, 22.85], [-5.12, 6.23, 23.04], [-9.31, 9.35, 23.04], [-3.01, 7.08, 23.24], [-6.06, 9.35, 24.98], [-8.38, 6.23, 24.98], [-6.2, 6.79, 24.98], [-8.28, 3.98, 24.98], [-2.91, 6.99, 26.87], [-9.47, 9.31, 27.0], [-11.59, 6.08, 26.82], [-7.33, 10.09, 27.04], [-8.97, 6.66, 29.29], [-6.11, 9.46, 28.79], [-8.69, 3.99, 28.46], [-6.07, 7.24, 29.13], [-7.25, 10.61, 30.42], [-7.54, 3.26, 30.15], [-11.17, 6.71, 8.21], [-9.23, 6.94, 7.42], [-12.14, 9.33, 9.82], [4.58, 6.24, 9.3], [-12.76, 6.87, 9.6], [-9.97, 10.24, 9.3], [-9.47, 7.06, 11.17], [-1.0, 3.14, 11.33], [1.45, 6.19, 11.45], [1.16, 3.95, 11.59], [-14.88, 6.23, 13.34], [-12.56, 9.35, 13.34], [-10.39, 9.9, 13.34], [-12.47, 7.1, 13.34], [1.18, 3.96, 15.08], [-11.63, 6.23, 15.28], [-0.94, 3.12, 15.28], [-9.51, 7.08, 15.47], [-12.56, 9.35, 17.22], [-14.88, 6.23, 17.22], [-12.7, 6.79, 17.22], [-10.16, 10.22, 17.22], [-9.51, 7.08, 18.97], [-0.94, 3.12, 19.16], [-11.63, 6.23, 19.16], [1.18, 3.96, 19.35], [0.0, 0.0, 21.1], [-12.56, 9.35, 21.1], [-10.39, 9.9, 21.1], [-12.47, 7.1, 21.1], [1.18, 3.96, 22.85], [-11.63, 6.23, 23.04], [-0.94, 3.12, 23.04], [-9.51, 7.08, 23.24], [-12.56, 9.35, 24.98], [0.0, 0.0, 24.98], [-12.7, 6.79, 24.98], [-10.16, 10.22, 24.98], [-9.53, 7.05, 26.75], [-0.95, 3.11, 26.94], [1.43, 6.32, 26.92], [1.15, 4.03, 27.01], [-0.28, 0.32, 29.35], [-12.58, 9.21, 28.59], [-10.52, 9.88, 29.01], [-12.51, 6.99, 28.7], [0.83, 3.26, 30.3], [-10.57, 9.23, 31.26], [1.84, 6.71, 8.21], [-0.85, 0.71, 7.42], [-3.77, 3.1, 9.82], [-1.93, 6.24, 9.3], [0.25, 6.87, 9.6], [-1.59, 4.01, 9.3], [-1.09, 0.83, 11.17], [-2.87, 9.37, 11.33], [-5.05, 6.19, 11.45], [-5.35, 3.95, 11.59], [-1.87, 6.23, 13.34], [-4.19, 3.12, 13.34], [-2.01, 3.67, 13.34], [0.54, 7.1, 13.34], [-5.32, 3.96, 15.08], [1.38, 6.23, 15.28], [-2.81, 9.35, 15.28], [-1.14, 0.84, 15.47], [-4.19, 3.12, 17.22], [-1.87, 6.23, 17.22], [0.31, 6.79, 17.22], [-1.78, 3.98, 17.22], [-1.14, 0.84, 18.97], [-7.44, 3.12, 19.16], [1.38, 6.23, 19.16], [-5.32, 3.96, 19.35], [-1.87, 6.23, 21.1], [-4.19, 3.12, 21.1], [-2.01, 3.67, 21.1], [0.54, 7.1, 21.1], [-5.32, 3.96, 22.85], [1.38, 6.23, 23.04], [-7.44, 3.12, 23.04], [-1.14, 0.84, 23.24], [-4.19, 3.12, 24.98], [-1.87, 6.23, 24.98], [0.31, 6.79, 24.98], [-1.78, 3.98, 24.98], [-1.05, 0.82, 26.81], [-2.78, 9.22, 26.86], [-5.05, 6.27, 26.89], [-5.39, 4.03, 26.98], [-2.42, 6.75, 29.7], [-4.18, 3.11, 28.6], [-2.04, 3.78, 28.86], [0.52, 7.15, 28.84], [-5.34, 4.01, 30.29], [-2.37, 1.66, 30.27], [-5.06, 9.43, 42.98], [-9.91, 5.63, 42.77], [-7.54, 10.59, 42.34], [-6.74, 8.15, 41.29], [-8.97, 6.98, 40.93], [-9.52, 4.48, 40.52], [-7.42, 10.76, 39.45], [-8.01, 8.23, 39.09], [-10.26, 6.96, 38.75], [-9.47, 4.58, 37.65], [-7.07, 9.49, 37.29], [-12.5, 5.73, 36.93], [-10.18, 6.99, 35.86], [-6.15, 10.74, 35.47], [-8.38, 9.44, 35.1], [-12.43, 5.79, 33.98], [-9.88, 5.73, 33.59], [-5.73, 9.44, 33.33], [-8.21, 9.42, 32.24], [-8.93, 7.05, 31.76], [-11.31, 6.64, 30.88], [0.16, 0.71, 42.98], [-0.05, 3.13, 42.77], [-2.32, 1.87, 42.34], [3.11, 5.66, 41.29], [0.89, 4.48, 40.93], [0.33, 1.99, 40.52], [-2.2, 2.04, 39.45], [1.84, 5.74, 39.09], [-0.4, 4.46, 38.75], [0.38, 2.08, 37.65], [2.78, 7.0, 37.29], [-2.65, 3.24, 36.93], [-0.32, 4.55, 35.83], [-0.88, 2.05, 35.49], [1.48, 6.97, 35.18], [-2.54, 3.36, 34.07], [0.02, 3.35, 33.61], [-0.38, 0.88, 33.38], [1.56, 7.16, 32.45], [0.99, 4.84, 31.86], [-1.42, 3.76, 31.4], [-9.89, 8.18, 42.98], [-10.11, 10.61, 42.77], [-12.37, 9.34, 42.34], [-11.57, 6.9, 41.29], [-9.17, 11.96, 40.93], [-9.72, 9.46, 40.52], [-12.25, 9.52, 39.45], [-12.84, 6.99, 39.09], [-10.45, 11.94, 38.75], [-9.67, 9.56, 37.65], [-11.9, 8.25, 37.29], [2.18, 4.48, 36.93], [-10.36, 12.0, 35.8], [-10.95, 9.53, 35.44], [-13.18, 8.22, 35.09], [2.24, 4.6, 34.03], [-10.04, 10.74, 33.47], [-10.63, 8.13, 33.38], [-13.11, 8.38, 32.14], [-13.66, 5.96, 31.81], [3.37, 5.46, 31.52], [-4.87, 4.45, 42.98], [-5.08, 6.87, 42.77], [-7.34, 5.61, 42.34], [-6.55, 3.16, 41.29], [-4.14, 8.22, 40.93], [-4.69, 5.73, 40.52], [-7.23, 5.78, 39.45], [-3.18, 9.48, 39.09], [-5.43, 8.2, 38.75], [-4.64, 5.82, 37.65], [-6.88, 4.51, 37.29], [-7.67, 6.98, 36.93], [-5.35, 8.26, 35.82], [-5.96, 5.8, 35.49], [-8.21, 4.48, 35.13], [-7.69, 7.02, 34.02], [-5.03, 6.95, 33.58], [-5.63, 4.51, 33.4], [-8.13, 4.53, 32.28], [-4.0, 8.26, 31.89], [-6.43, 7.27, 31.51], [-0.04, 5.69, 42.98], [-0.25, 8.12, 42.77], [-2.51, 6.85, 42.34], [-1.72, 4.41, 41.29], [-3.94, 3.24, 40.93], [0.14, 6.97, 40.52], [-2.4, 7.03, 39.45], [-2.99, 4.49, 39.09], [-5.23, 3.22, 38.75], [0.19, 7.07, 37.65], [-2.05, 5.76, 37.29], [-2.84, 8.22, 36.93], [-5.16, 3.31, 35.9], [-1.12, 7.02, 35.5], [-3.37, 5.7, 35.15], [-2.84, 8.29, 34.13], [-4.82, 2.1, 33.75], [-0.75, 5.81, 33.31], [-3.24, 5.74, 32.33], [-3.8, 3.31, 31.89], [-1.49, 8.37, 31.74]], "relaxed_positions_A": [[-4.66, 6.71, 8.21], [-2.72, 6.94, 7.42], [-5.64, 9.33, 9.82], [-8.43, 6.24, 9.3], [-6.25, 6.87, 9.6], [-8.1, 4.01, 9.3], [-2.96, 7.06, 11.17], [-9.38, 9.37, 11.33], [-11.56, 6.19, 11.45], [-7.22, 10.18, 11.59], [-8.38, 6.23, 13.34], [-6.06, 9.35, 13.34], [-8.52, 3.67, 13.34], [-5.97, 7.1, 13.34], [-7.19, 10.19, 15.08], [-5.12, 6.23, 15.28], [-9.31, 9.35, 15.28], [-3.01, 7.08, 15.47], [-6.06, 9.35, 17.22], [-8.38, 6.23, 17.22], [-6.2, 6.79, 17.22], [-8.28, 3.98, 17.22], [-3.01, 7.08, 18.97], [-9.31, 9.35, 19.16], [-5.12, 6.23, 19.16], [-7.19, 10.19, 19.35], [-8.38, 6.23, 21.1], [-6.06, 9.35, 21.1], [-8.52, 3.67, 21.1], [-5.97, 7.1, 21.1], [-7.19, 10.19, 22.85], [-5.12, 6.23, 23.04], [-9.31, 9.35, 23.04], [-3.01, 7.08, 23.24], [-6.06, 9.35, 24.98], [-8.38, 6.23, 24.98], [-6.2, 6.79, 24.98], [-8.28, 3.98, 24.98], [-2.91, 6.98, 26.86], [-9.45, 9.3, 27.01], [-11.61, 6.1, 26.85], [-7.32, 10.09, 27.04], [-9.02, 6.63, 29.34], [-6.12, 9.43, 28.8], [-8.7, 3.96, 28.5], [-6.09, 7.21, 29.14], [-7.32, 10.61, 30.39], [-7.54, 3.26, 30.21], [-11.17, 6.71, 8.21], [-9.23, 6.94, 7.42], [-12.14, 9.33, 9.82], [4.58, 6.24, 9.3], [-12.76, 6.87, 9.6], [-9.97, 10.24, 9.3], [-9.47, 7.06, 11.17], [-1.0, 3.14, 11.33], [1.45, 6.19, 11.45], [1.16, 3.95, 11.59], [-14.88, 6.23, 13.34], [-12.56, 9.35, 13.34], [-10.39, 9.9, 13.34], [-12.47, 7.1, 13.34], [1.18, 3.96, 15.08], [-11.63, 6.23, 15.28], [-0.94, 3.12, 15.28], [-9.51, 7.08, 15.47], [-12.56, 9.35, 17.22], [-14.88, 6.23, 17.22], [-12.7, 6.79, 17.22], [-10.16, 10.22, 17.22], [-9.51, 7.08, 18.97], [-0.94, 3.12, 19.16], [-11.63, 6.23, 19.16], [1.18, 3.96, 19.35], [0.0, 0.0, 21.1], [-12.56, 9.35, 21.1], [-10.39, 9.9, 21.1], [-12.47, 7.1, 21.1], [1.18, 3.96, 22.85], [-11.63, 6.23, 23.04], [-0.94, 3.12, 23.04], [-9.51, 7.08, 23.24], [-12.56, 9.35, 24.98], [0.0, 0.0, 24.98], [-12.7, 6.79, 24.98], [-10.16, 10.22, 24.98], [-9.53, 7.03, 26.76], [-0.95, 3.1, 26.92], [1.43, 6.29, 26.91], [1.15, 4.0, 27.02], [-0.29, 0.27, 29.36], [-12.6, 9.18, 28.6], [-10.53, 9.83, 29.02], [-12.52, 6.97, 28.74], [0.79, 3.25, 30.32], [-10.6, 9.21, 31.3], [1.84, 6.71, 8.21], [-0.85, 0.71, 7.42], [-3.77, 3.1, 9.82], [-1.93, 6.24, 9.3], [0.25, 6.87, 9.6], [-1.59, 4.01, 9.3], [-1.09, 0.83, 11.17], [-2.87, 9.37, 11.33], [-5.05, 6.19, 11.45], [-5.35, 3.95, 11.59], [-1.87, 6.23, 13.34], [-4.19, 3.12, 13.34], [-2.01, 3.67, 13.34], [0.54, 7.1, 13.34], [-5.32, 3.96, 15.08], [1.38, 6.23, 15.28], [-2.81, 9.35, 15.28], [-1.14, 0.84, 15.47], [-4.19, 3.12, 17.22], [-1.87, 6.23, 17.22], [0.31, 6.79, 17.22], [-1.78, 3.98, 17.22], [-1.14, 0.84, 18.97], [-7.44, 3.12, 19.16], [1.38, 6.23, 19.16], [-5.32, 3.96, 19.35], [-1.87, 6.23, 21.1], [-4.19, 3.12, 21.1], [-2.01, 3.67, 21.1], [0.54, 7.1, 21.1], [-5.32, 3.96, 22.85], [1.38, 6.23, 23.04], [-7.44, 3.12, 23.04], [-1.14, 0.84, 23.24], [-4.19, 3.12, 24.98], [-1.87, 6.23, 24.98], [0.31, 6.79, 24.98], [-1.78, 3.98, 24.98], [-1.05, 0.81, 26.8], [-2.82, 9.22, 26.86], [-5.04, 6.23, 26.87], [-5.41, 4.01, 26.98], [-2.38, 6.69, 29.64], [-4.2, 3.07, 28.57], [-2.07, 3.74, 28.81], [0.54, 7.11, 28.84], [-5.35, 3.94, 30.29], [-2.4, 1.72, 30.27], [-4.97, 9.49, 43.02], [-9.82, 5.69, 42.81], [-7.45, 10.65, 42.38], [-6.65, 8.21, 41.33], [-8.88, 7.04, 40.97], [-9.43, 4.54, 40.56], [-7.33, 10.83, 39.49], [-7.93, 8.29, 39.13], [-10.17, 7.02, 38.79], [-9.39, 4.64, 37.69], [-6.98, 9.56, 37.33], [-12.41, 5.79, 36.97], [-10.09, 7.03, 35.89], [-6.08, 10.77, 35.52], [-8.32, 9.5, 35.12], [-12.39, 5.82, 33.95], [-9.87, 5.76, 33.63], [-5.76, 9.46, 33.37], [-8.21, 9.43, 32.25], [-8.92, 7.07, 31.81], [-11.32, 6.59, 31.02], [0.25, 0.77, 43.02], [0.03, 3.2, 42.81], [-2.23, 1.93, 42.38], [3.2, 5.72, 41.33], [0.98, 4.54, 40.97], [0.42, 2.05, 40.56], [-2.11, 2.1, 39.49], [1.93, 5.8, 39.13], [-0.31, 4.53, 38.79], [0.47, 2.15, 37.69], [2.87, 7.06, 37.33], [-2.56, 3.3, 36.97], [-0.23, 4.59, 35.87], [-0.81, 2.09, 35.54], [1.56, 7.0, 35.19], [-2.54, 3.4, 34.11], [0.04, 3.35, 33.65], [-0.46, 0.91, 33.41], [1.52, 7.17, 32.44], [0.97, 4.82, 31.9], [-1.43, 3.71, 31.51], [-9.8, 8.25, 43.02], [-10.02, 10.67, 42.81], [-12.28, 9.41, 42.38], [-11.48, 6.96, 41.33], [-9.08, 12.02, 40.97], [-9.63, 9.53, 40.56], [-12.16, 9.58, 39.49], [-12.76, 7.05, 39.13], [-10.36, 12.0, 38.79], [-9.58, 9.62, 37.69], [-11.81, 8.31, 37.33], [2.27, 4.55, 36.97], [-10.27, 12.04, 35.8], [-10.88, 9.55, 35.48], [-13.12, 8.23, 35.11], [2.27, 4.62, 34.06], [-10.04, 10.74, 33.49], [-10.62, 8.14, 33.43], [-13.1, 8.4, 32.18], [-13.7, 5.99, 31.83], [3.34, 5.46, 31.54], [-4.78, 4.51, 43.02], [-4.99, 6.94, 42.81], [-7.26, 5.67, 42.38], [-6.46, 3.23, 41.33], [-4.05, 8.28, 40.97], [-4.6, 5.79, 40.56], [-7.14, 5.84, 39.49], [-3.1, 9.54, 39.13], [-5.34, 8.26, 38.79], [-4.56, 5.88, 37.69], [-6.79, 4.57, 37.33], [-7.58, 7.04, 36.97], [-5.26, 8.31, 35.86], [-5.89, 5.82, 35.52], [-8.16, 4.5, 35.15], [-7.66, 7.07, 34.05], [-5.02, 6.97, 33.62], [-5.65, 4.53, 33.4], [-8.11, 4.56, 32.31], [-4.02, 8.28, 31.94], [-6.43, 7.21, 31.54], [0.05, 5.75, 43.02], [-0.16, 8.18, 42.81], [-2.43, 6.91, 42.38], [-1.63, 4.47, 41.33], [-3.86, 3.3, 40.97], [0.23, 7.03, 40.56], [-2.31, 7.09, 39.49], [-2.9, 4.56, 39.13], [-5.14, 3.28, 38.79], [0.27, 7.13, 37.69], [-1.96, 5.82, 37.33], [-2.75, 8.29, 36.97], [-5.07, 3.36, 35.92], [-1.03, 7.05, 35.56], [-3.29, 5.76, 35.19], [-2.79, 8.3, 34.15], [-4.81, 2.12, 33.77], [-0.76, 5.82, 33.38], [-3.21, 5.77, 32.37], [-3.83, 3.35, 31.92], [-1.5, 8.26, 31.74]], "largest_force_eV_per_A": 0.023}, "notes_on_the_results": {"known_limit": "An outer plane is only partly filled on Cu₂HgGeS₄(110) (which keeps CuS of a plane of Cu₂S₂). Such a face's bare levels may be far from a real surface's, and so may the line-up where the crystals hardly bond. The crystals have begun to react or mix, which the values include, where atoms have lost at least half of their shortest bonds to their own crystal and are bonded to the other: 1 S of Cu₂HgGeS₄ (from Cu to Al), 1 S of Cu₂HgGeS₄ (from Cu to Cu) and 1 Cu of Cu₂HgGeS₄ (from S to Al). Against measurements of liquid metals on crystals with a gap, this method's works of separation did worse than predicting no change. They are those of ideal, clean faces, and can be many times the measured ones, above all on diamond, SiC and nitrides. Our DFT code often warns that a k-mesh, which is shifted off Γ, lacks the crystal's symmetry. For 107 bulk crystals with that warning, the HSE06 gaps were within 0.1 eV of VASP's. Its effect on the slabs is untested.", "warnings": ["The interface has rearranged, moving an atom of Cu in Cu₂HgGeS₄ by 2.1 Å. The work includes that, and another search could end elsewhere."]}, "run_times": ["structure search with the learned potential PET-MAD and D3 (249 atoms): 554 s on 16 vCPUs (Intel Xeon).", "r²SCAN+rVV10 potentials and edges of a bulk crystal in our DFT code (8 atoms): 6 s on 16 vCPUs (AMD EPYC).", "HSE06 band edges of a bulk crystal in our DFT code (8 atoms): 14 s on 16 vCPUs (AMD EPYC).", "r²SCAN+rVV10 relaxation of a slab in our DFT code, 3 runs (105 to 249 atoms): 98 to 1,043 s each on 16 vCPUs (AMD EPYC, Intel Xeon).", "r²SCAN+rVV10 single point of a slab in our DFT code (249 atoms): 267 s on 60 vCPUs (AMD EPYC).", "r²SCAN+rVV10 single point of a slab in our DFT code, 2 runs (105 to 144 atoms): 55 to 175 s each on 16 vCPUs (AMD EPYC)."]}